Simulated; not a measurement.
{"material": "P2₁3 RuSi(100) on P3₁21 GeO₂(10-11)", "family": "junctions of semiconductors and insulators", "design": {"substrate": "GeO2 P3_121", "film": "RuSi", "fit": 1}, "method": "One abrupt interface between two stoichiometric slabs in vacuum, at 0 K, with the film strained to the substrate. Indices are on the axes of each space group's standard setting. Each crystal was relaxed beforehand in r²SCAN+rVV10 in VASP. The learned potential PET-MAD ranked its faces and endings, and with D3 chose the arrangement, and but for magnetic metals and some other magnets set the film's thinning and inner displacements and each slab's far face, which DFT holds as they are. r²SCAN+rVV10 in our DFT code (PAW, 480 eV, dipole correction) relaxed up to 6 Å on each side of the interface, and the same atoms of each slab alone, for up to three pairs of endings. The values are those of the pair with the highest work of separation less the cost of its two cuts, which is the potential's less what the bare slabs gain in DFT. That pair's bare substrate is then looked up in a table, made once beforehand, of the slabs that this library's calculations relaxed for the same cut of that face. The lowest in the same cell and on the same k-mesh is taken, unless one on another mesh, or in a smaller cell that tiles this one, is clearly lower. Any with more paired anions is passed over. The table's slab is run as it stands, in this cell and on this k-mesh, and here it's 0.21 J/m² lower than the search's own. So the work of separation, the substrate's bare levels and the dipole are that slab's. The bare film is the search's own, and may not be its lowest. The field that carries the joined cell's band edges to the interface is still fitted with the search's own slab. Band edges are those of the unstrained bulk crystals in HSE06, plus any spin–orbit shift, lined up by the atoms' potentials in each slab's middle, and followed to the interface along any field there. The spin–orbit shifts of RuSi are HSE06's own, on that build. They're how far the whole zone's edges move, against the mean potential, when the coupling is turned on. The spin–orbit shifts of GeO₂ are from r²SCAN in VASP. A bare slab's levels follow its field only until a band edge reaches the Fermi level, but the dipole follows it all the way, as the joined cell's levels do.", "check_against_measurements": {"summary": "The valence offsets were compared with published measurements on 103 pairs, whatever face was measured, and the conduction offsets on 40, many of them derived from measured gaps. They were 0.91 and 0.93 eV off (root mean square). Half of the valence offsets were within 0.38 eV, but 19 missed by over 1 eV, and the worst by 3.9 eV. Sorted afterwards, those with a face that is said to be made neutral by a partly filled plane, or with a warning of a field, did no better than predicting no change, and those with a gap of over 6 eV were about 1.2 eV off. The work and the dipole are unchecked. About a fifth of the library was added after this comparison: most of its magnets, ordered alloys and semimetals, every crystal of over 24 atoms, and those with Pr, Nd or a noble gas.", "properties": {"valence offset": {"bar": "missed, with a mean error in a change of 0.92 eV, against a bar of 0.35 and 1.76 for predicting no change", "least_change_taken_as_resolved": "0.95 eV"}, "conduction offset": {"bar": "missed, with a mean error in a change of 0.70 eV, against a bar of 0.35 and 1.42 for predicting no change", "least_change_taken_as_resolved": "0.95 eV"}}}, "warnings": ["Nothing tests how far the two crystals would react in time, or whether this interface could be grown. Other faces, endings or oxygen contents can give very different values."], "caution": "Some of these results are doubtful; see the notes after them.", "substrate": {"formula": "GeO2", "space_group": "P3_121", "lattice_lengths_A": [4.927, 4.927, 5.651], "face": "(10-11)", "cells_in_the_ending": 1, "outer_planes_before_relaxing": "O, GeO at 0.9 Å, GeO₂ at 1.3 Å, GeO at 1.8 Å", "on_the_relaxed_bare_face": "each element's outermost atom lies at a depth of 0.0 Å for O and 1.1 Å for Ge", "hse06_gap_eV": 5.43, "r2scan_rvv10_gap_without_spin_orbit_coupling_eV": 4.14, "spin_orbit_coupling_included": true, "bare_ionisation_energy_eV": 9.5, "bare_electron_affinity_eV": 4.06}, "film": {"formula": "RuSi", "space_group": "P2_13", "lattice_lengths_A": [4.701, 4.701, 4.701], "face": "(100)", "cells_in_the_ending": 1, "outer_planes_before_relaxing": "RuSi, RuSi at 1.1 Å, RuSi at 2.4 Å", "on_the_relaxed_bare_face": "each element's outermost atom lies at a depth of 0.0 Å for Ru and 0.1 Å for Si", "note": "The lattice lengths are the unstrained crystal's, and the bare levels the strained film's.", "hse06_gap_eV": 0.64, "r2scan_rvv10_gap_without_spin_orbit_coupling_eV": 0.3, "spin_orbit_coupling_included": true, "bare_ionisation_energy_eV": 4.92, "bare_electron_affinity_eV": 4.27}, "fit": "3 cells of RuSi(100) on 2 of GeO₂(10-11), with [010] along [1-210], in 69.8 Å² and 228 atoms; the film is strained by +4.8% and +0.4% in the plane and −2.7% along its normal", "values": {"valence_offset_eV": 3.96, "conduction_offset_eV": -0.83, "work_of_separation_J_per_m2": 1.76, "shortest_distance_across_A": 1.71, "interface_dipole_eV": -0.65, "alignment": "straddling (type I), with the lower conduction edge in RuSi and the higher valence edge in RuSi"}, "standard_errors": {"valence_offset_eV": 0.06, "conduction_offset_eV": 0.06, "interface_dipole_eV": 0.06}, "definitions": {"valence_offset_eV": "The film's valence edge less the substrate's.", "conduction_offset_eV": "The film's conduction edge less the substrate's.", "work_of_separation_J_per_m2": "The energy to part the interface into two relaxed slabs, with the film still strained.", "shortest_distance_across_A": "The shortest distance between an atom of the substrate and one of the film.", "interface_dipole_eV": "How far joining raises the film's levels against the substrate's, from where a common vacuum level puts them.", "standard_errors": "Rough allowances for tied endings, a field in a slab, charge in r²SCAN's bands or a semimetal's gap on the k-mesh. They aren't statistical, and leave out the method's own error."}, "search": ["the learned potential PET-MAD, with D3's dispersion, relaxed 32 placings, and has a work of separation of 2.03 J/m² for this one, against its own bare slabs", "GeO₂ ends, before relaxing and in one cell of its face, in O, GeO at 0.9 Å, GeO₂ at 1.3 Å, GeO at 1.8 Å", "RuSi ends, before relaxing and in one cell of its face, in RuSi, RuSi at 1.1 Å, RuSi at 2.4 Å", "RuSi is chiral, and the search may have laid it in either hand"], "other_endings": [], "bonding": "shortest distance across 1.71 Å (Si–O, the film's atom first); contacts within 1.17 times their covalent radii and 0.7 Å of both atoms' shortest: Si–O 4.3 per nm² at 1.71–2.01 Å, Ru–O 2.9 per nm² at 2.09–2.29 Å, Ru–Ge 2.9 per nm² at 2.33–2.44 Å", "structure": {"cell_A": [[4.927, 0.0, 0.0], [0.0, 14.162, 0.0], [0.0, 0.0, 56.0]], "symbols": "O O Ge O Ge O Ge O O O O Ge O Ge O Ge O O O O Ge O Ge O Ge O O O O Ge O Ge O Ge O O O O Ge O Ge O Ge O O O O Ge O Ge O Ge O O O O Ge O Ge O Ge O O O O Ge O Ge O Ge O O O O Ge O Ge O Ge O O O O Ge O Ge O Ge O O O O Ge O Ge O Ge O O O O Ge O Ge O Ge O O Ru Si Si Ru Ru Si Si Ru Ru Si Si Ru Ru Si Si Ru Ru Si Si Ru Ru Si Si Ru Ru Si Si Ru Ru Si Si Ru Ru Si Si Ru Ru Si Si Ru Ru Si Si Ru Ru Si Si Ru Ru Si Si Ru Ru Si Si Ru Ru Si Si Ru Ru Si Si Ru Ru Si Si Ru Ru Si Si Ru Ru Si Si Ru Ru Si Si Ru Ru Si Si Ru Ru Si Si Ru Ru Si Si Ru Ru Si Si Ru Ru Si Si Ru Ru Si Si Ru Ru Si Si Ru Ru Si Si Ru Ru Si Si Ru Ru Si Si Ru", "substrate_atoms": 108, "positions_from_the_learned_potential_A": [[1.52, 1.93, 6.94], [4.48, 4.03, 7.64], [3.96, 14.14, 9.03], [2.32, 5.78, 8.23], [0.6, 2.66, 8.09], [4.75, 6.81, 8.78], [3.93, 5.26, 8.68], [4.39, 1.62, 9.09], [1.4, 3.35, 9.57], [3.9, 4.8, 10.39], [1.8, 6.72, 10.99], [1.16, 2.75, 11.16], [2.0, 1.22, 11.46], [2.81, 5.28, 11.63], [4.5, 2.46, 11.85], [3.62, 1.0, 12.05], [1.73, 4.05, 12.2], [3.76, 5.78, 12.98], [3.76, 0.46, 13.69], [1.73, 2.19, 14.48], [3.56, 5.3, 14.66], [4.37, 3.77, 14.95], [2.73, 0.87, 15.04], [1.91, 5.05, 15.14], [1.1, 3.52, 15.43], [4.19, 6.62, 15.6], [3.76, 1.27, 16.39], [1.3, 3.04, 17.1], [4.19, 4.77, 17.89], [3.56, 0.79, 18.06], [1.91, 6.34, 18.35], [0.26, 3.44, 18.45], [1.91, 0.54, 18.54], [3.56, 6.09, 18.83], [4.19, 2.12, 19.01], [1.3, 3.85, 19.79], [3.76, 5.61, 20.5], [4.21, 0.24, 21.37], [1.13, 3.35, 21.47], [1.95, 1.84, 21.82], [2.7, 6.03, 21.81], [4.42, 3.09, 22.0], [3.6, 1.58, 22.31], [1.76, 4.69, 22.41], [3.7, 6.53, 23.17], [3.73, 1.05, 23.99], [1.73, 2.83, 24.84], [3.56, 5.92, 24.79], [4.43, 4.44, 25.03], [2.74, 1.52, 25.34], [1.91, 5.75, 25.23], [1.1, 4.24, 25.79], [1.83, 0.08, 25.91], [3.84, 1.82, 26.72], [3.99, 9.01, 6.94], [2.02, 11.11, 7.64], [1.49, 7.06, 9.03], [4.78, 12.87, 8.23], [3.07, 9.74, 8.09], [2.28, 13.89, 8.78], [1.46, 12.34, 8.68], [1.93, 8.7, 9.09], [3.87, 10.43, 9.57], [1.43, 11.88, 10.39], [4.27, 13.8, 10.99], [3.62, 9.83, 11.16], [4.47, 8.3, 11.46], [0.34, 12.36, 11.63], [2.04, 9.54, 11.85], [1.15, 8.08, 12.05], [4.19, 11.13, 12.2], [1.3, 12.86, 12.98], [1.3, 7.54, 13.69], [4.19, 9.28, 14.48], [1.1, 12.38, 14.66], [1.91, 10.85, 14.95], [0.26, 7.95, 15.04], [4.37, 12.13, 15.14], [3.56, 10.6, 15.43], [1.73, 13.71, 15.6], [1.3, 8.36, 16.39], [3.76, 10.12, 17.1], [1.73, 11.85, 17.89], [1.1, 7.87, 18.06], [4.37, 13.42, 18.35], [2.73, 10.52, 18.45], [4.37, 7.62, 18.54], [1.1, 13.17, 18.83], [1.73, 9.2, 19.01], [3.76, 10.93, 19.79], [1.3, 12.69, 20.5], [1.72, 7.29, 21.09], [3.52, 10.44, 21.44], [4.3, 8.89, 21.63], [0.26, 13.04, 21.87], [1.85, 10.17, 21.89], [1.05, 8.62, 21.97], [4.18, 11.72, 22.41], [1.17, 13.43, 23.33], [1.18, 7.99, 23.6], [4.11, 9.8, 24.71], [1.12, 12.87, 24.97], [2.03, 11.42, 25.13], [0.36, 8.57, 24.98], [4.52, 12.63, 25.82], [3.05, 10.31, 26.07], [4.32, 7.26, 25.83], [1.72, 8.95, 26.02], [0.51, 10.9, 49.06], [2.81, 10.05, 49.03], [0.62, 8.53, 48.38], [2.94, 12.37, 48.27], [4.03, 9.9, 46.94], [1.45, 10.98, 46.91], [3.85, 12.42, 46.07], [1.61, 8.76, 45.97], [0.43, 11.13, 44.74], [3.1, 10.07, 44.62], [0.64, 8.6, 43.8], [2.88, 12.27, 43.69], [4.09, 9.91, 42.46], [1.4, 10.96, 42.34], [3.86, 12.43, 41.51], [1.62, 8.76, 41.4], [0.42, 11.13, 40.17], [3.1, 10.07, 40.06], [0.64, 8.6, 39.22], [2.88, 12.27, 39.11], [4.09, 9.91, 37.88], [1.4, 10.96, 37.77], [3.86, 12.43, 36.94], [1.62, 8.76, 36.82], [0.42, 11.13, 35.59], [3.1, 10.07, 35.48], [0.64, 8.6, 34.65], [2.88, 12.27, 34.54], [4.09, 9.91, 33.31], [1.4, 10.96, 33.19], [3.86, 12.42, 32.36], [1.62, 8.79, 32.24], [0.4, 11.07, 30.96], [3.11, 10.06, 30.83], [0.46, 8.68, 30.13], [2.94, 12.32, 30.01], [3.92, 10.18, 28.35], [1.38, 10.99, 28.65], [4.46, 12.49, 27.51], [1.5, 8.55, 28.02], [0.51, 6.18, 49.06], [2.81, 5.33, 49.03], [0.62, 3.81, 48.38], [2.94, 7.65, 48.27], [4.03, 5.18, 46.94], [1.45, 6.26, 46.91], [3.85, 7.7, 46.07], [1.61, 4.04, 45.97], [0.43, 6.41, 44.74], [3.1, 5.35, 44.62], [0.64, 3.88, 43.8], [2.88, 7.55, 43.69], [4.09, 5.19, 42.46], [1.4, 6.24, 42.34], [3.86, 7.71, 41.51], [1.62, 4.04, 41.4], [0.42, 6.41, 40.17], [3.1, 5.35, 40.06], [0.64, 3.88, 39.22], [2.88, 7.55, 39.11], [4.09, 5.19, 37.88], [1.4, 6.24, 37.77], [3.86, 7.71, 36.94], [1.62, 4.04, 36.82], [0.42, 6.41, 35.59], [3.1, 5.35, 35.48], [0.64, 3.88, 34.65], [2.88, 7.55, 34.54], [4.09, 5.19, 33.31], [1.4, 6.24, 33.19], [3.86, 7.73, 32.37], [1.63, 4.06, 32.27], [0.42, 6.4, 31.03], [3.07, 5.42, 30.93], [0.46, 3.93, 30.21], [2.96, 7.68, 30.02], [3.95, 5.33, 28.75], [1.37, 6.2, 28.66], [4.27, 7.59, 27.81], [1.48, 3.87, 28.07], [0.51, 1.46, 49.06], [2.81, 0.61, 49.03], [0.62, 13.25, 48.38], [2.94, 2.93, 48.27], [4.03, 0.46, 46.94], [1.45, 1.54, 46.91], [3.85, 2.98, 46.07], [1.61, 13.48, 45.97], [0.43, 1.69, 44.74], [3.1, 0.63, 44.62], [0.64, 13.32, 43.8], [2.88, 2.83, 43.69], [4.09, 0.47, 42.46], [1.4, 1.52, 42.34], [3.86, 2.99, 41.51], [1.62, 13.48, 41.4], [0.42, 1.69, 40.17], [3.1, 0.63, 40.06], [0.64, 13.32, 39.22], [2.88, 2.83, 39.11], [4.09, 0.47, 37.88], [1.4, 1.52, 37.77], [3.86, 2.99, 36.94], [1.62, 13.48, 36.82], [0.42, 1.69, 35.59], [3.1, 0.63, 35.48], [0.64, 13.32, 34.65], [2.88, 2.83, 34.54], [4.09, 0.47, 33.31], [1.4, 1.52, 33.19], [3.87, 2.98, 32.39], [1.6, 13.47, 32.26], [0.43, 1.66, 31.06], [3.14, 0.57, 30.91], [0.61, 13.31, 30.1], [2.96, 2.8, 30.08], [4.1, 0.46, 28.69], [1.36, 1.55, 28.75], [4.09, 3.02, 27.91], [1.73, 13.49, 28.0]], "relaxed_positions_A": [[1.52, 1.93, 6.94], [4.48, 4.03, 7.64], [3.96, 14.14, 9.03], [2.32, 5.78, 8.23], [0.6, 2.66, 8.09], [4.75, 6.81, 8.78], [3.93, 5.26, 8.68], [4.39, 1.62, 9.09], [1.4, 3.35, 9.57], [3.9, 4.8, 10.39], [1.8, 6.72, 10.99], [1.16, 2.75, 11.16], [2.0, 1.22, 11.46], [2.81, 5.28, 11.63], [4.5, 2.46, 11.85], [3.62, 1.0, 12.05], [1.73, 4.05, 12.2], [3.76, 5.78, 12.98], [3.76, 0.46, 13.69], [1.73, 2.19, 14.48], [3.56, 5.3, 14.66], [4.37, 3.77, 14.95], [2.73, 0.87, 15.04], [1.91, 5.05, 15.14], [1.1, 3.52, 15.43], [4.19, 6.62, 15.6], [3.76, 1.27, 16.39], [1.3, 3.04, 17.1], [4.19, 4.77, 17.89], [3.56, 0.79, 18.06], [1.91, 6.34, 18.35], [0.26, 3.44, 18.45], [1.91, 0.54, 18.54], [3.56, 6.09, 18.83], [4.19, 2.12, 19.01], [1.3, 3.85, 19.79], [3.76, 5.61, 20.5], [4.23, 0.24, 21.35], [1.14, 3.35, 21.48], [1.97, 1.83, 21.77], [2.72, 6.04, 21.83], [4.43, 3.08, 21.98], [3.61, 1.57, 22.3], [1.77, 4.69, 22.39], [3.75, 6.54, 23.15], [3.75, 1.03, 23.97], [1.77, 2.81, 24.73], [3.62, 5.9, 24.78], [4.49, 4.43, 24.97], [2.77, 1.52, 25.32], [1.94, 5.74, 25.12], [1.18, 4.21, 25.74], [1.86, 0.07, 25.89], [3.87, 1.84, 26.68], [3.99, 9.01, 6.94], [2.02, 11.11, 7.64], [1.49, 7.06, 9.03], [4.78, 12.87, 8.23], [3.07, 9.74, 8.09], [2.28, 13.89, 8.78], [1.46, 12.34, 8.68], [1.93, 8.7, 9.09], [3.87, 10.43, 9.57], [1.43, 11.88, 10.39], [4.27, 13.8, 10.99], [3.62, 9.83, 11.16], [4.47, 8.3, 11.46], [0.34, 12.36, 11.63], [2.04, 9.54, 11.85], [1.15, 8.08, 12.05], [4.19, 11.13, 12.2], [1.3, 12.86, 12.98], [1.3, 7.54, 13.69], [4.19, 9.28, 14.48], [1.1, 12.38, 14.66], [1.91, 10.85, 14.95], [0.26, 7.95, 15.04], [4.37, 12.13, 15.14], [3.56, 10.6, 15.43], [1.73, 13.71, 15.6], [1.3, 8.36, 16.39], [3.76, 10.12, 17.1], [1.73, 11.85, 17.89], [1.1, 7.87, 18.06], [4.37, 13.42, 18.35], [2.73, 10.52, 18.45], [4.37, 7.62, 18.54], [1.1, 13.17, 18.83], [1.73, 9.2, 19.01], [3.76, 10.93, 19.79], [1.3, 12.69, 20.5], [1.72, 7.29, 21.09], [3.51, 10.44, 21.45], [4.3, 8.88, 21.59], [0.26, 13.05, 21.88], [1.85, 10.17, 21.86], [1.04, 8.62, 21.98], [4.17, 11.73, 22.41], [1.19, 13.42, 23.32], [1.19, 8.01, 23.6], [4.1, 9.8, 24.68], [1.13, 12.88, 24.98], [2.02, 11.4, 25.09], [0.36, 8.58, 24.99], [4.5, 12.66, 25.79], [3.04, 10.3, 26.05], [4.34, 7.26, 25.83], [1.73, 8.94, 26.02], [0.5, 10.88, 49.07], [2.8, 10.03, 49.04], [0.61, 8.51, 48.38], [2.93, 12.35, 48.27], [4.02, 9.88, 46.95], [1.44, 10.96, 46.91], [3.84, 12.4, 46.07], [1.6, 8.74, 45.97], [0.42, 11.11, 44.75], [3.09, 10.05, 44.62], [0.63, 8.58, 43.8], [2.87, 12.25, 43.69], [4.08, 9.89, 42.46], [1.39, 10.94, 42.35], [3.85, 12.41, 41.51], [1.61, 8.74, 41.4], [0.41, 11.11, 40.17], [3.09, 10.05, 40.06], [0.63, 8.58, 39.23], [2.87, 12.25, 39.12], [4.08, 9.89, 37.89], [1.39, 10.94, 37.77], [3.85, 12.41, 36.94], [1.61, 8.74, 36.83], [0.41, 11.11, 35.6], [3.09, 10.05, 35.49], [0.63, 8.58, 34.65], [2.87, 12.25, 34.54], [4.08, 9.89, 33.31], [1.39, 10.94, 33.2], [3.86, 12.41, 32.36], [1.63, 8.77, 32.24], [0.39, 11.07, 30.98], [3.09, 10.03, 30.79], [0.41, 8.67, 30.14], [2.89, 12.28, 30.01], [3.9, 10.2, 28.33], [1.3, 11.04, 28.62], [4.45, 12.53, 27.5], [1.49, 8.6, 28.07], [0.5, 6.16, 49.07], [2.8, 5.31, 49.04], [0.61, 3.79, 48.38], [2.93, 7.63, 48.27], [4.02, 5.16, 46.95], [1.44, 6.24, 46.91], [3.84, 7.68, 46.07], [1.6, 4.01, 45.97], [0.42, 6.39, 44.75], [3.09, 5.33, 44.62], [0.63, 3.86, 43.8], [2.87, 7.53, 43.69], [4.08, 5.17, 42.46], [1.39, 6.22, 42.35], [3.85, 7.69, 41.51], [1.61, 4.02, 41.4], [0.41, 6.39, 40.17], [3.09, 5.33, 40.06], [0.63, 3.86, 39.23], [2.87, 7.53, 39.12], [4.08, 5.17, 37.89], [1.39, 6.22, 37.77], [3.85, 7.69, 36.94], [1.61, 4.02, 36.83], [0.41, 6.39, 35.6], [3.09, 5.33, 35.49], [0.63, 3.86, 34.65], [2.87, 7.53, 34.54], [4.08, 5.17, 33.31], [1.39, 6.22, 33.2], [3.86, 7.71, 32.37], [1.62, 4.04, 32.27], [0.42, 6.41, 31.05], [3.05, 5.4, 30.92], [0.45, 3.88, 30.18], [2.89, 7.64, 29.97], [3.97, 5.3, 28.77], [1.38, 6.17, 28.57], [4.3, 7.55, 27.82], [1.5, 3.86, 28.02], [0.5, 1.44, 49.07], [2.8, 0.59, 49.04], [0.61, 13.23, 48.38], [2.93, 2.91, 48.27], [4.02, 0.44, 46.95], [1.44, 1.52, 46.91], [3.84, 2.96, 46.07], [1.6, 13.46, 45.97], [0.42, 1.67, 44.75], [3.09, 0.61, 44.62], [0.63, 13.3, 43.8], [2.87, 2.81, 43.69], [4.08, 0.45, 42.46], [1.39, 1.5, 42.35], [3.85, 2.97, 41.51], [1.61, 13.46, 41.4], [0.41, 1.67, 40.17], [3.09, 0.61, 40.06], [0.63, 13.3, 39.23], [2.87, 2.81, 39.12], [4.08, 0.45, 37.89], [1.39, 1.5, 37.77], [3.85, 2.97, 36.94], [1.61, 13.46, 36.83], [0.41, 1.67, 35.6], [3.09, 0.61, 35.49], [0.63, 13.3, 34.65], [2.87, 2.81, 34.54], [4.08, 0.45, 33.31], [1.39, 1.5, 33.2], [3.86, 2.97, 32.37], [1.61, 13.46, 32.25], [0.43, 1.65, 31.07], [3.1, 0.6, 30.9], [0.56, 13.31, 30.11], [2.9, 2.81, 30.01], [4.07, 0.46, 28.71], [1.29, 1.56, 28.71], [4.12, 3.06, 27.86], [1.72, 13.47, 28.04]], "largest_force_eV_per_A": 0.024}, "notes_on_the_results": {"warnings": ["The slab of GeO₂ carries a field, by which its levels are put 0.41 eV higher at the interface than in its middle. The values are less sure for that.", "Alone, the slab of GeO₂ has states deep in its gap, as a face that isn't fully reconstructed does. Its bare levels, the dipole and the work may therefore be far from a real surface's, and so may the line-up where the crystals hardly bond.", "Alone, the slab of RuSi has states deep in its gap, as a face that isn't fully reconstructed does. Its bare levels, the dipole and the work may therefore be far from a real surface's, and so may the line-up where the crystals hardly bond.", "The joined cell has next to no gap in r²SCAN, so the offsets depend on how the states there are filled.", "The crystals have begun to react or mix, and the values include that. These atoms have lost at least half of their shortest bonds to their own crystal, and are bonded to the other: 1 O of GeO₂ (from Ge to Si).", "Alone, the slab of GeO₂ has rearranged, moving an atom of O by 2.0 Å. Its bare levels are that slab's, and the work is measured against it.", "The method joins the film to the table's slab again only where under 0.5 J/m² of work is left, so this joined cell is the search's own, and may not be the lowest. A lower one would have a higher work, and could have another line-up and dipole.", "The comparison with measurements had each search's own bare slabs and joined cell, so it doesn't test a work that is found this way.", "The comparison with measurements had no search of the whole zone, and took every spin–orbit shift from r²SCAN, so it doesn't test how the edges of RuSi are found here."]}, "run_times": ["structure search with the learned potential PET-MAD and D3 (228 atoms): 670 s on 16 vCPUs (AMD EPYC).", "r²SCAN+rVV10 potentials and edges of a bulk crystal in our DFT code, 2 runs (8 to 9 atoms): 4 to 6 s each on 16 vCPUs (AMD EPYC).", "HSE06 band edges of a bulk crystal in our DFT code, 2 runs (8 to 9 atoms): 9 s each on 16 vCPUs (AMD EPYC).", "r²SCAN+rVV10 relaxation of a slab in our DFT code, 3 runs (108 to 228 atoms): 239 to 2,608 s each on 16 vCPUs (AMD EPYC).", "r²SCAN+rVV10 single point of a slab in our DFT code, 3 runs (108 to 228 atoms): 49 to 584 s each on 16 vCPUs (AMD EPYC, Intel Xeon).", "r²SCAN+rVV10 single point of the table's slab in our DFT code (108 atoms): 56 s on 16 vCPUs (AMD EPYC).", "HSE06 band edges of GeO₂, at listed points and over the zone, in our DFT code (9 atoms): 12 s on 16 vCPUs (Intel Xeon).", "HSE06 band edges of RuSi, at listed points and over the zone, in our DFT code (8 atoms): 16 s on 16 vCPUs (Intel Xeon).", "HSE06 band edges of RuSi over the zone, without and with spin–orbit coupling, each started from r²SCAN, in our DFT code (8 atoms): 74 s on 16 vCPUs (Intel Xeon)."]}